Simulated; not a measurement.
{"material": "amorphous Si₉₁Al₉ oxide", "family": "silicate, aluminate and oxynitride glasses", "design": {"Al": 9, "Mg": 0, "Sr": 0, "La": 0, "Y": 0, "Sc": 0, "Ta": 0, "Ti": 0, "nitrogen": 0}, "nominal_atomic_percent": {"Si": 30.8, "Al": 3.05, "O": 66.16}, "method": "One small cell of this glass, which a learned potential quenched from the melt. r²SCAN in the DFT code relaxed the atoms without spin, in a cell whose volume the potential had set, and HSE06 was run on the result. A gap lies between a cell's highest filled and lowest empty levels at Γ, so tail and defect states count. The formation energy is from the elements' crystals and O₂ and N₂ molecules, with no correction. The quench is many orders of magnitude faster than any real melt's, and the glass has no hydrogen or pores, so a deposited film may be denser or lighter. This composition may crystallise or unmix when it is really melted.", "check_against_measurements": "None of these values has been checked against measurements.", "atoms_in_the_cell": {"Al": 2, "O": 53, "Si": 25}, "shows_crystalline_order": false, "formation_energy_ev_per_atom": -2.926, "r2scan_gap_ev": 5.476, "hse06_gap_ev": 6.587, "relaxation": {"converged": true, "steps": 6, "energy_change_ev": -0.069, "largest_force_left_ev_per_angstrom": 0.047}, "structure_from_the_learned_potential": {"cubic_cell_side_angstrom": 10.661, "positions_angstrom": {"Al": [[6.697, 3.829, 6.138], [8.313, 9.718, 4.0]], "O": [[10.373, 5.52, 6.763], [4.937, 3.028, 1.752], [5.112, 4.474, 5.636], [2.416, 5.087, 6.097], [8.06, 9.012, 5.539], [9.188, 0.813, 4.152], [4.977, 7.36, 9.438], [3.963, 1.332, 7.579], [0.27, 2.666, 10.404], [0.372, 0.416, 6.182], [0.931, 10.55, 3.556], [5.622, 10.121, 5.623], [1.281, 3.222, 2.088], [7.646, 2.885, 5.034], [1.679, 6.938, 7.731], [5.585, 0.661, 1.094], [1.862, 0.09, 8.38], [8.662, 9.049, 9.271], [0.993, 7.119, 5.118], [4.458, 8.87, 3.608], [7.749, 5.045, 6.762], [4.609, 5.013, 0.046], [2.601, 6.685, 10.256], [7.501, 10.617, 7.425], [8.958, 7.471, 0.664], [9.37, 3.942, 8.591], [7.27, 0.617, 9.789], [4.818, 0.956, 3.548], [0.217, 7.491, 9.713], [0.319, 6.988, 2.37], [5.192, 2.456, 9.786], [9.823, 0.564, 8.558], [9.108, 8.564, 3.098], [9.468, 3.243, 3.085], [0.802, 4.947, 3.855], [3.783, 9.097, 7.687], [1.039, 4.883, 9.262], [6.808, 10.07, 3.273], [4.43, 7.376, 1.343], [8.716, 6.473, 8.74], [4.337, 6.555, 7.048], [2.871, 2.927, 0.062], [4.511, 10.6, 9.57], [2.548, 9.181, 1.939], [3.972, 4.01, 7.937], [1.637, 0.829, 1.132], [0.71, 2.357, 4.516], [2.751, 6.829, 3.228], [0.048, 9.419, 1.284], [7.216, 2.022, 2.629], [0.808, 2.477, 7.884], [6.261, 2.706, 7.408], [6.262, 8.31, 7.404]], "Si": [[8.324, 2.299, 3.749], [3.485, 10.579, 8.273], [1.496, 2.385, 0.748], [3.558, 8.06, 2.531], [3.974, 5.036, 6.614], [1.293, 10.17, 1.986], [4.358, 3.458, 0.312], [9.259, 7.625, 9.73], [4.82, 2.635, 8.025], [8.362, 10.551, 8.776], [9.912, 8.089, 1.835], [6.867, 9.48, 6.48], [9.022, 5.266, 7.672], [0.206, 3.502, 9.009], [0.392, 3.486, 3.386], [1.209, 6.496, 3.621], [1.184, 6.134, 6.411], [4.172, 6.6, 10.607], [5.394, 10.13, 4.015], [1.371, 6.479, 9.254], [0.193, 0.837, 4.643], [0.552, 0.866, 7.759], [4.808, 7.83, 7.89], [5.725, 0.8, 10.182], [5.651, 1.679, 2.349]]}}, "structure_relaxed_by_dft": {"cubic_cell_side_angstrom": 10.661, "positions_angstrom": {"Al": [[6.685, 3.845, 6.145], [8.316, 9.708, 4.01]], "O": [[10.36, 5.521, 6.768], [4.966, 3.022, 1.756], [5.085, 4.458, 5.653], [2.385, 5.089, 6.113], [8.074, 9.025, 5.554], [9.19, 0.827, 4.166], [5.001, 7.362, 9.453], [3.992, 1.304, 7.578], [0.28, 2.676, 10.377], [0.382, 0.409, 6.173], [0.923, 10.582, 3.537], [5.619, 10.107, 5.614], [1.248, 3.222, 2.083], [7.627, 2.886, 5.045], [1.646, 6.974, 7.712], [5.594, 0.656, 1.09], [1.871, 0.087, 8.383], [8.688, 9.037, 9.256], [0.968, 7.122, 5.109], [4.476, 8.873, 3.586], [7.723, 5.072, 6.779], [4.624, 5.008, 0.056], [2.619, 6.653, 10.223], [7.464, 10.606, 7.443], [8.946, 7.499, 0.677], [9.365, 3.922, 8.562], [7.296, 0.604, 9.812], [4.838, 0.959, 3.543], [0.23, 7.478, 9.754], [0.34, 7.011, 2.353], [5.175, 2.435, 9.782], [9.824, 0.562, 8.533], [9.156, 8.572, 3.126], [9.455, 3.277, 3.11], [0.808, 4.96, 3.846], [3.78, 9.082, 7.698], [1.037, 4.886, 9.202], [6.822, 10.067, 3.275], [4.413, 7.372, 1.341], [8.733, 6.459, 8.764], [4.306, 6.527, 7.091], [2.871, 2.948, 0.096], [4.536, 10.572, 9.573], [2.545, 9.186, 1.945], [3.929, 3.979, 7.939], [1.633, 0.835, 1.107], [0.706, 2.382, 4.527], [2.751, 6.848, 3.248], [0.044, 9.431, 1.273], [7.229, 2.025, 2.624], [0.818, 2.472, 7.866], [6.254, 2.72, 7.422], [6.261, 8.272, 7.377]], "Si": [[8.321, 2.321, 3.767], [3.502, 10.566, 8.279], [1.487, 2.395, 0.743], [3.555, 8.066, 2.535], [3.941, 5.02, 6.622], [1.286, 10.179, 1.975], [4.375, 3.45, 0.323], [9.275, 7.612, 9.745], [4.814, 2.632, 8.019], [8.364, 10.536, 8.767], [9.915, 8.105, 1.838], [6.859, 9.466, 6.473], [9.004, 5.266, 7.673], [0.205, 3.508, 8.977], [0.378, 3.501, 3.394], [1.205, 6.514, 3.617], [1.155, 6.147, 6.404], [4.18, 6.593, 10.605], [5.406, 10.132, 4.007], [1.372, 6.479, 9.228], [0.196, 0.859, 4.635], [0.564, 0.866, 7.748], [4.813, 7.811, 7.897], [5.741, 0.789, 10.185], [5.678, 1.666, 2.347]]}}, "run_times": ["a learned potential's quench at 7 K/ps in LAMMPS, 4 melts to a run, 4 runs (399 atoms): 4,664 to 4,753 s each on 4 vCPUs (AMD EPYC).", "a learned potential's quench of 6 small cells in LAMMPS (80 atoms): 244 s on 4 vCPUs (AMD EPYC).", "r²SCAN relaxation, 6 runs (80 to 82 atoms): 20 to 65 s each on 16 vCPUs (AMD EPYC, Intel Xeon).", "r²SCAN single point, 6 runs (80 to 82 atoms): 7 to 20 s each on 16 vCPUs (AMD EPYC, Intel Xeon).", "HSE06 single point, 6 runs (80 to 82 atoms): 13 to 41 s each on 16 vCPUs (AMD EPYC, Intel Xeon)."]}